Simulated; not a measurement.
{"series": "Local modes of an atom on a site of Te in zinc-blende ZnTe", "what_changes": "the atom, with its charge", "about": "These values are gathered from the members' own records, and the series may have further members that aren't given here. A pair of members is compared in the methods that have both. The methods disagree on it if two put it in opposite orders, each by more than any stated margin, and it's otherwise too close to tell if one is within that margin. Signs are counted likewise. A percentage is null where the mean size is within the margin. Agreement between methods doesn't show that they're right.", "quantities": [{"quantity": "the harmonic wavenumber of the highest local vibrational mode of the defect's light atoms and their neighbours, in cm⁻¹", "methods_and_checks": ["Plane-wave PAW DFT in VASP, by finite displacements, in cells of 64 to 224 sites. Each method relaxes the defect itself, on one fixed lattice. A mode counts as local only outside the host's phonon bands, so a defect with none may still vibrate faster than one whose mode lies in a gap between them. Another method's value is for the mode that is highest in r²SCAN, though it may not be that method's own highest. It's r²SCAN's value times their ratio, which may be from a smaller cell or fewer k-points. A small v is a vacancy. For modes of heavier atoms, r²SCAN passed a check against 45 measured lines in semiconductors, with none in an oxide. It found no mode for one. Its harmonic values of the rest were 2.0% off on average and 9% at worst, and its changes between defects in one host were 8% off, with the right sign in 269 of the 270 that were over 3%. HSE06 was about 2% off, and PBEsol and RPBE 3 to 4% too low."], "members": [{"member": "N_Te(-1)", "note": "In r²SCAN it lies 150% above the host's phonon bands. The light atom with the largest share is N (92%), which is nearest to Zn at 1.99 Å and Zn at 1.99 Å.", "r²SCAN": 509.0, "HSE06": 517.0, "PBEsol": 495.0, "RPBE": 494.0}, {"member": "P_Te(-1)", "note": "In r²SCAN it lies 69% above the host's phonon bands. The light atom with the largest share is P (80%), which is nearest to Zn at 2.33 Å and Zn at 2.33 Å.", "r²SCAN": 343.0, "HSE06": 346.0, "PBEsol": 332.0, "RPBE": 343.0}, {"member": "Cl_Te(+1)", "note": "In r²SCAN no such mode was found."}], "agreement": {"margin": 10.0, "all methods": {"on_each_member's_sign": {"agree": 2, "disagree": 0}, "on_each_pair's_order": {"agree": 1, "disagree": 0}}, "HSE06 against r²SCAN": {"on_each_member's_sign": {"agree": 2, "disagree": 0}, "on_each_pair's_order": {"agree": 1, "disagree": 0}, "mean_difference": 5.5, "mean_absolute_difference_as_percent_of_the_mean_size": 1.3, "mean_absolute_difference_in_changes_between_members_as_percent_of_their_mean_size": 3.0}, "PBEsol against r²SCAN": {"on_each_member's_sign": {"agree": 2, "disagree": 0}, "on_each_pair's_order": {"agree": 1, "disagree": 0}, "mean_difference": -12.5, "mean_absolute_difference_as_percent_of_the_mean_size": 2.9, "mean_absolute_difference_in_changes_between_members_as_percent_of_their_mean_size": 1.8}, "RPBE against r²SCAN": {"on_each_member's_sign": {"agree": 2, "disagree": 0}, "on_each_pair's_order": {"agree": 1, "disagree": 0}, "mean_difference": -7.5, "mean_absolute_difference_as_percent_of_the_mean_size": 1.8, "mean_absolute_difference_in_changes_between_members_as_percent_of_their_mean_size": 9.0}}}]}